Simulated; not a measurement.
{"series": "Wet etching by OH⁻, with 4 further water molecules: Si–OSi(OH)₃, with OH or F on the centre", "what_changes": "the number of F groups on the centre", "about": "These values are gathered from the members' own records, and the series may have further members that aren't given here. A pair of members is compared in the methods that have both. The methods disagree on it if two put it in opposite orders, each by more than any stated margin, and it's otherwise too close to tell if one is within that margin. Signs are counted likewise. A percentage is null where the mean size is within the margin. Agreement between methods doesn't show that they're right.", "quantities": [{"quantity": "the free-energy barrier at 25 °C, in kJ/mol, as the largest rise from the separate reactants, their complex or an intermediate", "methods_and_checks": ["Each cluster is a free molecule, whose name gives the bond that breaks after a dash, or as atoms 1 and 2 of its SMILES, and one step's rate isn't a film's etch rate. The functionals' values are def2-TZVPD single points by PySCF 2.15.1, in SMD water unless another continuum is named, on B3LYP-D4's structures, which a learned potential proposed, and with B3LYP-D4's vibrations. Any CCSD(T) is Psi4 1.11's DLPNO, with MP2's correction to the basis limit and ωB97M-V's solvation. The separate reactants are the cluster alone, and the etchant with its waters, each at 1 mol/L but for water, which is pure. Every method's barrier is along the path whose top is the lowest found by ωB97M-V, though it may start from a minimum beside that path, and every method's highest free energy is on that same path, which needn't be the lowest by the other methods. These calculations missed their check against measurements. ωB97M-V's barriers are 13 kJ/mol (17%) off on average for molecules in water, and order 49 of 53 clearly different pairs rightly, but its differences are about as far off as the measured ones are large. Against films' etch rates it's 27 kJ/mol (30%) off for Si, Ge and their compounds, and 44 (54%) too low for metals' oxides. It orders only 24 of 35 clear pairs of films rightly, and wrongly makes nitride faster than silica in dilute HF, and Ge slower than Si in H₂O₂.", "Water's own path also runs in such a bath, so a barrier above water's doesn't mean that this etchant slows the step."], "members": [{"member": "Si(OH)₃–OSi(OH)₃", "note": "Associative.", "ωB97M-V": 65.3, "PBE0-D3(BJ)": 66.3, "r²SCAN-D4": 60.8, "LC-ωPBE-D3(BJ)": 64.8, "ωB97M-V in C-PCM": 62.7}, {"member": "Si(OH)₂F–OSi(OH)₃", "note": "Associative.", "ωB97M-V": 35.9, "PBE0-D3(BJ)": 42.0, "r²SCAN-D4": 37.6, "LC-ωPBE-D3(BJ)": 38.5, "ωB97M-V in C-PCM": 45.5}, {"member": "SiF₃–OSi(OH)₃", "note": "Associative. Its record lists a doubt.", "ωB97M-V": 65.9, "PBE0-D3(BJ)": 65.6, "r²SCAN-D4": 57.0, "LC-ωPBE-D3(BJ)": 62.7, "ωB97M-V in C-PCM": 65.1}], "agreement": {"margin": 4.0, "all methods": {"on_each_member's_sign": {"agree": 3, "disagree": 0}, "on_each_pair's_order": {"agree": 2, "disagree": 0, "too_close_to_tell": 1}}, "PBE0-D3(BJ) against ωB97M-V": {"on_each_member's_sign": {"agree": 3, "disagree": 0}, "on_each_pair's_order": {"agree": 2, "disagree": 0, "too_close_to_tell": 1}, "mean_difference": 2.27, "mean_absolute_difference_as_percent_of_the_mean_size": 4.4, "mean_absolute_difference_in_changes_between_members_as_percent_of_their_mean_size": 21.3}, "r²SCAN-D4 against ωB97M-V": {"on_each_member's_sign": {"agree": 3, "disagree": 0}, "on_each_pair's_order": {"agree": 2, "disagree": 0, "too_close_to_tell": 1}, "mean_difference": -3.9, "mean_absolute_difference_as_percent_of_the_mean_size": 9.0, "mean_absolute_difference_in_changes_between_members_as_percent_of_their_mean_size": 35.3}, "LC-ωPBE-D3(BJ) against ωB97M-V": {"on_each_member's_sign": {"agree": 3, "disagree": 0}, "on_each_pair's_order": {"agree": 2, "disagree": 0, "too_close_to_tell": 1}, "mean_difference": -0.367, "mean_absolute_difference_as_percent_of_the_mean_size": 3.8, "mean_absolute_difference_in_changes_between_members_as_percent_of_their_mean_size": 19.3}, "ωB97M-V in C-PCM against ωB97M-V": {"on_each_member's_sign": {"agree": 3, "disagree": 0}, "on_each_pair's_order": {"agree": 2, "disagree": 0, "too_close_to_tell": 1}, "mean_difference": 2.07, "mean_absolute_difference_as_percent_of_the_mean_size": 7.8, "mean_absolute_difference_in_changes_between_members_as_percent_of_their_mean_size": 40.7}}}, {"quantity": "the path's highest free energy above the separate reactants at 25 °C, in kJ/mol", "methods_and_checks": ["Each cluster is a free molecule, whose name gives the bond that breaks after a dash, or as atoms 1 and 2 of its SMILES, and one step's rate isn't a film's etch rate. The functionals' values are def2-TZVPD single points by PySCF 2.15.1, in SMD water unless another continuum is named, on B3LYP-D4's structures, which a learned potential proposed, and with B3LYP-D4's vibrations. Any CCSD(T) is Psi4 1.11's DLPNO, with MP2's correction to the basis limit and ωB97M-V's solvation. The separate reactants are the cluster alone, and the etchant with its waters, each at 1 mol/L but for water, which is pure. Every method's barrier is along the path whose top is the lowest found by ωB97M-V, though it may start from a minimum beside that path, and every method's highest free energy is on that same path, which needn't be the lowest by the other methods. These calculations missed their check against measurements. ωB97M-V's barriers are 13 kJ/mol (17%) off on average for molecules in water, and order 49 of 53 clearly different pairs rightly, but its differences are about as far off as the measured ones are large. Against films' etch rates it's 27 kJ/mol (30%) off for Si, Ge and their compounds, and 44 (54%) too low for metals' oxides. It orders only 24 of 35 clear pairs of films rightly, and wrongly makes nitride faster than silica in dilute HF, and Ge slower than Si in H₂O₂.", "Water's own path also runs in such a bath, so a barrier above water's doesn't mean that this etchant slows the step."], "members": [{"member": "Si(OH)₃–OSi(OH)₃", "ωB97M-V": 33.9, "PBE0-D3(BJ)": 28.9, "r²SCAN-D4": 21.5, "LC-ωPBE-D3(BJ)": 39.1, "ωB97M-V in C-PCM": 20.6}, {"member": "Si(OH)₂F–OSi(OH)₃", "ωB97M-V": -0.5, "PBE0-D3(BJ)": 1.4, "r²SCAN-D4": -4.0, "LC-ωPBE-D3(BJ)": 7.0, "ωB97M-V in C-PCM": -4.6}, {"member": "SiF₃–OSi(OH)₃", "ωB97M-V": -17.0, "PBE0-D3(BJ)": -14.6, "r²SCAN-D4": -18.6, "LC-ωPBE-D3(BJ)": -9.7, "ωB97M-V in C-PCM": -24.5}], "agreement": {"margin": 4.0, "all methods": {"on_each_member's_sign": {"agree": 2, "disagree": 1}, "on_each_pair's_order": {"agree": 3, "disagree": 0}}, "PBE0-D3(BJ) against ωB97M-V": {"on_each_member's_sign": {"agree": 2, "disagree": 0, "too_close_to_tell": 1}, "on_each_pair's_order": {"agree": 3, "disagree": 0}, "mean_difference": -0.233, "mean_absolute_difference_as_percent_of_the_mean_size": 18.1, "mean_absolute_difference_in_changes_between_members_as_percent_of_their_mean_size": 14.5}, "r²SCAN-D4 against ωB97M-V": {"on_each_member's_sign": {"agree": 2, "disagree": 0, "too_close_to_tell": 1}, "on_each_pair's_order": {"agree": 3, "disagree": 0}, "mean_difference": -5.83, "mean_absolute_difference_as_percent_of_the_mean_size": 34.0, "mean_absolute_difference_in_changes_between_members_as_percent_of_their_mean_size": 21.2}, "LC-ωPBE-D3(BJ) against ωB97M-V": {"on_each_member's_sign": {"agree": 2, "disagree": 0, "too_close_to_tell": 1}, "on_each_pair's_order": {"agree": 3, "disagree": 0}, "mean_difference": 6.67, "mean_absolute_difference_as_percent_of_the_mean_size": 38.9, "mean_absolute_difference_in_changes_between_members_as_percent_of_their_mean_size": 4.5}, "ωB97M-V in C-PCM against ωB97M-V": {"on_each_member's_sign": {"agree": 2, "disagree": 0, "too_close_to_tell": 1}, "on_each_pair's_order": {"agree": 3, "disagree": 0}, "mean_difference": -8.3, "mean_absolute_difference_as_percent_of_the_mean_size": 48.4, "mean_absolute_difference_in_changes_between_members_as_percent_of_their_mean_size": 18.1}}}]}